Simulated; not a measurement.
{"formula": "La3Y2Ge3", "space_group": "P6_3/mcm", "property": "Bader charges", "method": {"name": "r²SCAN, with Bader's analysis of the density", "program": "our DFT code", "known_error": "In our tests on over 100 crystals, our DFT code's and VASP's mean charges of an element differed by 0.01 e in the median, and by about 0.3 e at most, in perchlorates, where our DFT code's match a calculation with all the electrons."}, "notes": ["A Bader charge is not an oxidation state: in a salt it's usually smaller, and in an alloy it also counts how the atoms share the space.", "Our own script averages the atoms' charges, and gives any maximum of the density on a bond between two like atoms of a non-metal or metalloid to those atoms.", "Electrons between the atoms, as in an electride, count as an atom's unless the density has a maximum there."], "caution": "The crystal's structure or ground state is in some doubt; see the notes after the results.", "structure": {"cell": {"a": 8.897, "c": 6.621}, "sites": [["La", "6g", 0.2583, 0, 0.25], ["Y", "4d", "1/3", "2/3", 0], ["Ge", "6g", 0.6087, 0, 0.25]], "relaxed_in": "r²SCAN", "starting_structure": "a guess, made by putting other elements into a known structure and scaling its cell"}, "values": {"mean_charges_e": {"La": 1.14, "Y": 1.45, "Ge": -2.07}, "mean_basin_volumes_Å3": {"La": 27.7, "Y": 18.4, "Ge": 35.0}, "electrons_outside_the_atoms_per_formula_unit": 0.11}, "ground_state": {"method": "r²SCAN", "program": "our DFT code", "energy_above_hull_meV_per_atom": 50, "magnetic_order": "ferromagnetic", "kind_of_order_is_decided_in_this_method": false}, "notes_on_the_results": {"notes": ["The density has maxima away from the nuclei, whose 0.11 electrons per formula unit belong to no atom.", "The remaining notes are on the crystal's structure and ground state.", "The magnetic order is undecided, since the lowest states are too close to rank with confidence. DFT often gives a metal weak moments that the real one lacks, so this one's may not be real."]}, "run_times": {"this_property": ["Our DFT code, r²SCAN single point with Bader charges (16 atoms, 288 k-points, spin-polarised): 1.9 min on 16 vCPUs (Intel Xeon)."]}}